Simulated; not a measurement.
{"material": "P-3m1 MgBe₂N₂(10-11) on P4₂/mnm MgF₂(101)", "family": "junctions of semiconductors and insulators", "design": {"substrate": "MgF2", "film": "MgBe2N2", "fit": 1}, "method": "One abrupt interface between two stoichiometric slabs in vacuum, at 0 K, with the film strained to the substrate. Indices are on the axes of each space group's standard setting. Each crystal was relaxed beforehand in r²SCAN+rVV10 in VASP. The learned potential PET-MAD ranked its faces and endings, and with D3 chose the arrangement, and but for magnetic metals and some other magnets set the film's thinning and inner displacements and each slab's far face, which DFT holds as they are. r²SCAN+rVV10 in our DFT code (PAW, 480 eV, dipole correction) relaxed up to 6 Å on each side of the interface, and the same atoms of each slab alone, for up to three pairs of endings. The values are those of the pair with the highest work of separation less the cost of its two cuts, which is the potential's less what the bare slabs gain in DFT. Band edges are those of the unstrained bulk crystals in HSE06, plus any spin–orbit shift from r²SCAN in VASP, lined up by the atoms' potentials in each slab's middle, and followed to the interface along any field there.", "check_against_measurements": {"summary": "The valence offsets were compared with published measurements on 103 pairs, whatever face was measured, and the conduction offsets on 40, many of them derived from measured gaps. They were 0.91 and 0.93 eV off (root mean square). Half of the valence offsets were within 0.38 eV, but 19 missed by over 1 eV, and the worst by 3.9 eV. Sorted afterwards, those with a face that is said to be made neutral by a partly filled plane, or with a warning of a field, did no better than predicting no change, and those with a gap of over 6 eV were about 1.2 eV off. The work and the dipole are unchecked. About a fifth of the library was added after this comparison: most of its magnets, ordered alloys and semimetals, every crystal of over 24 atoms, and those with Pr, Nd or a noble gas.", "properties": {"valence offset": {"bar": "missed, with a mean error in a change of 0.92 eV, against a bar of 0.35 and 1.76 for predicting no change", "least_change_taken_as_resolved": "0.95 eV"}, "conduction offset": {"bar": "missed, with a mean error in a change of 0.70 eV, against a bar of 0.35 and 1.42 for predicting no change", "least_change_taken_as_resolved": "0.95 eV"}}}, "warnings": ["Nothing tests how far the two crystals would react in time, or whether this interface could be grown. Other faces, endings or oxygen contents can give very different values."], "substrate": {"formula": "MgF2", "space_group": "P4_2/mnm", "lattice_lengths_A": [4.586, 4.586, 3.027], "face": "(101)", "cells_in_the_ending": 1, "outer_planes_before_relaxing": "F₂, Mg₂ at 0.8 Å, F₂ at 1.5 Å, F₂ at 2.5 Å", "on_the_relaxed_bare_face": "each element's outermost atom lies at a depth of 0.0 Å for F and 0.8 Å for Mg", "hse06_gap_eV": 9.63, "r2scan_rvv10_gap_without_spin_orbit_coupling_eV": 8.14, "spin_orbit_coupling_included": false, "bare_ionisation_energy_eV": 10.65, "bare_electron_affinity_eV": 1.02}, "film": {"formula": "MgBe2N2", "space_group": "P-3m1", "lattice_lengths_A": [2.937, 2.937, 5.053], "face": "(10-11)", "cells_in_the_ending": 1, "outer_planes_before_relaxing": "Be, MgN₂ at 0.7 Å, Be at 1.3 Å, Be at 2.3 Å", "on_the_relaxed_bare_face": "each element's outermost atom lies at a depth of 0.0 Å for Be, 0.3 Å for N and 0.4 Å for Mg", "note": "The lattice lengths are the unstrained crystal's, and the bare levels the strained film's.", "hse06_gap_eV": 5.43, "r2scan_rvv10_gap_without_spin_orbit_coupling_eV": 4.77, "spin_orbit_coupling_included": false, "bare_ionisation_energy_eV": 4.85, "bare_electron_affinity_eV": -0.58}, "fit": "3 cells of MgBe₂N₂(10-11) on 2 of MgF₂(101), with [1-10-1] along [1-1-1], in 50.4 Å² and 201 atoms; the film is strained by +4.1% and −2.9% in the plane and −0.1% along its normal", "values": {"valence_offset_eV": 5.71, "conduction_offset_eV": 1.5, "work_of_separation_J_per_m2": 0.79, "shortest_distance_across_A": 1.67, "interface_dipole_eV": -0.09, "alignment": "staggered (type II), with the lower conduction edge in MgF₂ and the higher valence edge in MgBe₂N₂"}, "standard_errors": {}, "definitions": {"valence_offset_eV": "The film's valence edge less the substrate's.", "conduction_offset_eV": "The film's conduction edge less the substrate's.", "work_of_separation_J_per_m2": "The energy to part the interface into two relaxed slabs, with the film still strained.", "shortest_distance_across_A": "The shortest distance between an atom of the substrate and one of the film.", "interface_dipole_eV": "How far joining raises the film's levels against the substrate's, from where a common vacuum level puts them."}, "search": ["the learned potential PET-MAD, with D3's dispersion, relaxed 32 placings, and has a work of separation of 1.00 J/m² for this one", "MgF₂ ends, before relaxing and in one cell of its face, in F₂, Mg₂ at 0.8 Å, F₂ at 1.5 Å, F₂ at 2.5 Å", "MgBe₂N₂ ends, before relaxing and in one cell of its face, in Be, MgN₂ at 0.7 Å, Be at 1.3 Å, Be at 2.3 Å"], "other_endings": [], "bonding": "shortest distance across 1.67 Å (Be–F, the film's atom first); contacts within 1.17 times their covalent radii and 0.7 Å of both atoms' shortest: Be–F 4.0 per nm² at 1.67–1.69 Å, Mg–F 4.0 per nm² at 2.03–2.09 Å", "structure": {"cell_A": [[4.586, 5.495, 0.0], [-4.586, 5.495, 0.0], [0.0, 0.0, 50.4]], "symbols": "F F Mg Mg F F F F Mg Mg F F F F Mg Mg F F F F Mg Mg F F F F Mg Mg F F F F Mg Mg F F F F Mg Mg F F F F Mg Mg F F F F Mg Mg F F F F Mg Mg F F F F Mg Mg F F F F Mg Mg F F F F Mg Mg F F F F Mg Mg F F F F Mg Mg F F F F Mg Mg F F Be N Mg N Be Be N Mg N Be Be N Mg N Be Be N Mg N Be Be N Mg N Be Be N Mg N Be Be N Mg N Be Be N Mg N Be Be N Mg N Be Be N Mg N Be Be N Mg N Be Be N Mg N Be Be N Mg N Be Be N Mg N Be Be N Mg N Be Be N Mg N Be Be N Mg N Be Be N Mg N Be Be N Mg N Be Be N Mg N Be Be N Mg N Be", "substrate_atoms": 96, "positions_from_the_learned_potential_A": [[1.38, 5.0, 7.51], [0.91, 2.26, 7.51], [0.13, 0.72, 8.3], [2.16, 3.47, 8.3], [-1.4, 7.33, 8.96], [3.69, 4.58, 8.96], [1.39, 3.35, 10.09], [-3.68, 6.09, 10.09], [-0.02, 4.5, 10.8], [-2.27, 7.24, 10.8], [-1.4, 5.65, 11.56], [-0.9, 8.4, 11.56], [1.39, 1.68, 12.57], [0.9, 4.43, 12.57], [-0.0, 2.84, 13.34], [-2.29, 5.59, 13.34], [3.2, 4.0, 14.1], [-0.9, 6.75, 14.1], [-3.2, 5.51, 15.1], [0.9, 2.76, 15.1], [-0.0, 1.17, 15.86], [2.29, 3.92, 15.86], [-1.39, 7.83, 16.63], [3.68, 5.08, 16.63], [1.39, 3.84, 17.63], [0.9, 1.1, 17.63], [0.0, 5.0, 18.39], [-2.29, 7.75, 18.39], [-1.39, 6.16, 19.15], [-0.9, 8.91, 19.15], [1.39, 2.18, 20.15], [0.9, 4.92, 20.15], [0.0, 3.33, 20.92], [-2.29, 6.08, 20.92], [3.2, 4.51, 21.73], [-0.93, 7.24, 21.72], [-3.19, 5.99, 22.7], [0.9, 3.29, 22.74], [0.02, 1.66, 23.43], [2.29, 4.45, 23.47], [-1.38, 8.38, 24.24], [-0.93, 5.55, 24.26], [1.32, 4.39, 25.5], [0.97, 1.67, 25.17], [-4.39, 5.49, 25.95], [-2.21, 8.34, 26.0], [-1.71, 6.62, 26.64], [-0.75, 9.45, 26.7], [-3.21, 5.0, 7.51], [0.91, 7.75, 7.51], [0.13, 6.22, 8.3], [-2.42, 3.47, 8.3], [-1.4, 1.84, 8.96], [-0.9, 4.58, 8.96], [1.39, 8.84, 10.09], [0.9, 6.09, 10.09], [-0.02, 9.99, 10.8], [2.31, 7.24, 10.8], [3.19, 5.65, 11.56], [-0.9, 2.9, 11.56], [1.39, 7.18, 12.57], [-3.68, 4.43, 12.57], [0.0, 8.34, 13.34], [2.29, 5.59, 13.34], [-1.39, 4.0, 14.1], [-0.9, 1.25, 14.1], [1.39, 5.51, 15.1], [0.9, 8.26, 15.1], [0.0, 6.67, 15.86], [-2.29, 3.92, 15.86], [-1.39, 2.33, 16.63], [-0.9, 5.08, 16.63], [-3.2, 3.84, 17.63], [0.9, 6.59, 17.63], [0.0, 10.5, 18.39], [2.29, 7.75, 18.39], [3.2, 6.16, 19.15], [-0.9, 3.41, 19.15], [1.39, 7.67, 20.15], [-3.68, 4.92, 20.15], [0.0, 8.83, 20.92], [2.29, 6.08, 20.92], [-1.37, 4.5, 21.69], [-0.9, 1.75, 21.7], [1.39, 6.03, 22.75], [0.9, 8.72, 22.7], [-0.04, 7.15, 23.48], [-2.28, 4.38, 23.41], [-1.39, 2.78, 24.19], [3.68, 5.59, 24.27], [-3.21, 4.24, 25.15], [0.78, 7.03, 25.42], [-0.24, 5.43, 26.13], [2.3, 8.09, 25.9], [-1.04, 1.3, 26.69], [-1.33, 3.97, 26.79], [4.09, 6.02, 42.89], [1.03, 1.3, 42.6], [-0.49, 2.94, 42.52], [-0.49, 9.99, 42.28], [-3.55, 5.23, 41.76], [1.04, 1.64, 40.85], [-0.49, 2.43, 40.32], [1.04, 4.01, 40.18], [-3.55, 5.6, 40.03], [-0.49, 0.9, 39.52], [-0.49, 2.76, 38.59], [1.04, 3.56, 38.06], [-3.55, 5.14, 37.93], [-0.49, 1.23, 37.8], [1.04, 2.02, 37.26], [1.04, 3.87, 36.32], [-3.55, 4.67, 35.79], [-0.49, 0.76, 35.66], [1.04, 2.34, 35.53], [-0.49, 3.14, 34.99], [-3.55, 4.98, 34.05], [4.1, 5.78, 33.52], [1.04, 1.87, 33.39], [-0.49, 3.45, 33.26], [-0.49, 9.74, 32.72], [-0.48, 0.61, 31.79], [1.04, 1.39, 31.27], [-0.49, 2.99, 31.15], [-0.49, 10.07, 31.0], [-3.56, 5.36, 30.42], [1.0, 1.74, 29.51], [-0.49, 2.52, 29.13], [-0.51, 9.59, 28.71], [-3.58, 5.72, 28.6], [-0.61, 1.09, 28.3], [-2.02, 6.02, 42.89], [-0.49, 6.79, 42.6], [-2.02, 8.44, 42.52], [-2.02, 4.5, 42.28], [-0.49, 5.23, 41.76], [-0.49, 7.13, 40.85], [-2.02, 7.93, 40.32], [-0.49, 9.51, 40.18], [-0.49, 5.6, 40.03], [-2.02, 6.39, 39.52], [-2.02, 8.26, 38.59], [-0.49, 9.05, 38.06], [-0.49, 5.14, 37.93], [-2.02, 6.72, 37.8], [-0.49, 7.52, 37.26], [-0.49, 9.37, 36.32], [-0.49, 4.67, 35.79], [-2.02, 6.25, 35.66], [-0.49, 7.83, 35.53], [2.57, 3.14, 34.99], [-0.49, 4.98, 34.05], [-2.02, 5.78, 33.52], [-0.49, 7.36, 33.39], [2.57, 3.45, 33.26], [-2.02, 4.25, 32.72], [-2.04, 6.1, 31.78], [-0.5, 6.91, 31.26], [-2.02, 8.48, 31.12], [-2.02, 4.59, 30.98], [-0.49, 5.38, 30.47], [-0.52, 7.28, 29.52], [-2.05, 8.02, 29.01], [-1.97, 4.06, 28.76], [-0.43, 5.72, 28.72], [-2.03, 6.52, 28.25], [1.03, 6.02, 42.89], [2.56, 6.79, 42.6], [1.04, 8.44, 42.52], [1.04, 4.5, 42.28], [2.56, 5.23, 41.76], [2.56, 7.13, 40.85], [1.04, 7.93, 40.32], [-2.02, 4.01, 40.18], [2.57, 5.6, 40.03], [1.04, 6.39, 39.52], [1.04, 8.26, 38.59], [-2.02, 3.56, 38.06], [2.57, 5.14, 37.93], [1.04, 6.72, 37.8], [2.57, 7.52, 37.26], [-2.02, 3.87, 36.32], [2.57, 4.67, 35.79], [1.04, 6.25, 35.66], [2.57, 7.83, 35.53], [1.04, 8.63, 34.99], [2.57, 4.98, 34.05], [1.04, 5.78, 33.52], [2.57, 7.36, 33.39], [1.04, 8.95, 33.26], [1.04, 4.25, 32.72], [1.04, 6.11, 31.8], [2.56, 6.91, 31.32], [1.03, 8.5, 31.11], [1.04, 4.57, 31.03], [2.58, 5.37, 30.5], [2.6, 7.28, 29.63], [1.06, 8.03, 29.01], [1.04, 4.07, 28.93], [2.54, 5.71, 28.83], [1.08, 6.47, 28.56]], "relaxed_positions_A": [[1.38, 5.0, 7.51], [0.91, 2.26, 7.51], [0.13, 0.72, 8.3], [2.16, 3.47, 8.3], [-1.4, 7.33, 8.96], [3.69, 4.58, 8.96], [1.39, 3.35, 10.09], [-3.68, 6.09, 10.09], [-0.02, 4.5, 10.8], [-2.27, 7.24, 10.8], [-1.4, 5.65, 11.56], [-0.9, 8.4, 11.56], [1.39, 1.68, 12.57], [0.9, 4.43, 12.57], [0.0, 2.84, 13.34], [-2.29, 5.59, 13.34], [3.2, 4.0, 14.1], [-0.9, 6.75, 14.1], [-3.2, 5.51, 15.1], [0.9, 2.76, 15.1], [0.0, 1.17, 15.86], [2.29, 3.92, 15.86], [-1.39, 7.83, 16.63], [3.68, 5.08, 16.63], [1.39, 3.84, 17.63], [0.9, 1.1, 17.63], [0.0, 5.0, 18.39], [-2.29, 7.75, 18.39], [-1.39, 6.16, 19.15], [-0.9, 8.91, 19.15], [1.39, 2.18, 20.15], [0.9, 4.92, 20.15], [0.0, 3.33, 20.92], [-2.29, 6.08, 20.92], [3.19, 4.5, 21.71], [-0.91, 7.23, 21.7], [-3.19, 5.99, 22.68], [0.9, 3.3, 22.71], [0.02, 1.66, 23.45], [2.29, 4.46, 23.51], [-1.39, 8.37, 24.24], [-0.91, 5.53, 24.23], [1.33, 4.39, 25.45], [0.97, 1.71, 25.16], [-4.3, 5.53, 26.03], [-2.19, 8.36, 26.04], [-1.72, 6.6, 26.56], [-0.73, 9.47, 26.66], [-3.21, 5.0, 7.51], [0.91, 7.75, 7.51], [0.13, 6.22, 8.3], [-2.42, 3.47, 8.3], [-1.4, 1.84, 8.96], [-0.9, 4.58, 8.96], [1.39, 8.84, 10.09], [0.9, 6.09, 10.09], [-0.02, 9.99, 10.8], [2.31, 7.24, 10.8], [3.19, 5.65, 11.56], [-0.9, 2.9, 11.56], [1.39, 7.18, 12.57], [-3.68, 4.43, 12.57], [0.0, 8.34, 13.34], [2.29, 5.59, 13.34], [-1.39, 4.0, 14.1], [-0.9, 1.25, 14.1], [1.39, 5.51, 15.1], [0.9, 8.26, 15.1], [0.0, 6.67, 15.86], [-2.29, 3.92, 15.86], [-1.39, 2.33, 16.63], [-0.9, 5.08, 16.63], [-3.2, 3.84, 17.63], [0.9, 6.59, 17.63], [0.0, 10.5, 18.39], [2.29, 7.75, 18.39], [3.2, 6.16, 19.15], [-0.9, 3.41, 19.15], [1.39, 7.67, 20.15], [-3.68, 4.92, 20.15], [0.0, 8.83, 20.92], [2.29, 6.08, 20.92], [-1.39, 4.49, 21.66], [-0.88, 1.74, 21.67], [1.4, 6.03, 22.73], [0.9, 8.72, 22.68], [-0.04, 7.15, 23.49], [-2.28, 4.38, 23.41], [-1.42, 2.76, 24.16], [3.72, 5.58, 24.26], [-3.22, 4.24, 25.12], [0.78, 7.02, 25.38], [-0.23, 5.43, 26.14], [2.29, 8.08, 25.89], [-1.05, 1.3, 26.63], [-1.33, 3.96, 26.74], [4.08, 6.02, 42.86], [1.03, 1.3, 42.57], [-0.5, 2.95, 42.48], [-0.5, 10.0, 42.25], [-3.56, 5.24, 41.73], [1.03, 1.64, 40.82], [-0.5, 2.43, 40.29], [1.03, 4.02, 40.15], [-3.56, 5.61, 40.0], [-0.5, 0.9, 39.49], [-0.5, 2.77, 38.56], [1.03, 3.56, 38.03], [-3.56, 5.15, 37.9], [-0.5, 1.23, 37.77], [1.03, 2.03, 37.23], [1.03, 3.88, 36.29], [-3.56, 4.67, 35.76], [-0.5, 0.76, 35.63], [1.03, 2.34, 35.49], [-0.5, 3.14, 34.96], [-3.56, 4.99, 34.02], [4.09, 5.78, 33.48], [1.03, 1.87, 33.36], [-0.5, 3.45, 33.22], [-0.5, 9.75, 32.69], [-0.49, 0.62, 31.76], [1.04, 1.39, 31.2], [-0.49, 3.0, 31.11], [-0.49, 10.07, 30.95], [-3.57, 5.36, 30.41], [0.99, 1.75, 29.45], [-0.5, 2.53, 29.07], [-0.52, 9.6, 28.68], [-3.59, 5.73, 28.5], [-0.63, 1.1, 28.25], [-2.03, 6.02, 42.86], [-0.5, 6.8, 42.57], [-2.03, 8.44, 42.48], [-2.03, 4.5, 42.25], [-0.5, 5.24, 41.73], [-0.5, 7.14, 40.82], [-2.03, 7.93, 40.29], [-0.5, 9.51, 40.15], [-0.5, 5.61, 40.0], [-2.03, 6.4, 39.49], [-2.03, 8.26, 38.56], [-0.5, 9.06, 38.03], [-0.5, 5.15, 37.9], [-2.03, 6.73, 37.77], [-0.5, 7.52, 37.23], [-0.5, 9.37, 36.29], [-0.5, 4.67, 35.76], [-2.03, 6.26, 35.63], [-0.5, 7.84, 35.49], [2.56, 3.14, 34.96], [-0.5, 4.99, 34.02], [-2.03, 5.78, 33.48], [-0.5, 7.37, 33.36], [2.56, 3.45, 33.22], [-2.03, 4.25, 32.69], [-2.04, 6.11, 31.74], [-0.51, 6.92, 31.2], [-2.03, 8.48, 31.08], [-2.03, 4.59, 30.92], [-0.5, 5.38, 30.44], [-0.52, 7.29, 29.45], [-2.06, 8.03, 28.91], [-1.97, 4.07, 28.72], [-0.43, 5.72, 28.64], [-2.04, 6.52, 28.19], [1.03, 6.02, 42.86], [2.56, 6.8, 42.57], [1.03, 8.44, 42.48], [1.03, 4.5, 42.25], [2.56, 5.24, 41.73], [2.56, 7.14, 40.82], [1.03, 7.93, 40.29], [-2.03, 4.02, 40.15], [2.56, 5.61, 40.0], [1.03, 6.4, 39.49], [1.03, 8.26, 38.56], [-2.03, 3.56, 38.03], [2.56, 5.15, 37.9], [1.03, 6.73, 37.77], [2.56, 7.52, 37.23], [-2.03, 3.88, 36.29], [2.56, 4.67, 35.76], [1.03, 6.26, 35.63], [2.56, 7.84, 35.49], [1.03, 8.63, 34.96], [2.56, 4.99, 34.02], [1.03, 5.78, 33.48], [2.56, 7.37, 33.36], [1.03, 8.95, 33.22], [1.03, 4.25, 32.69], [1.04, 6.12, 31.76], [2.56, 6.91, 31.27], [1.02, 8.51, 31.08], [1.03, 4.58, 30.98], [2.57, 5.37, 30.46], [2.59, 7.29, 29.59], [1.06, 8.04, 28.95], [1.03, 4.08, 28.89], [2.53, 5.72, 28.78], [1.08, 6.48, 28.5]], "largest_force_eV_per_A": 0.056}, "run_times": ["structure search with the learned potential PET-MAD and D3 (201 atoms): 293 s on 16 vCPUs (AMD EPYC).", "r²SCAN+rVV10 potentials and edges of a bulk crystal in our DFT code, 2 runs (5 to 6 atoms): 3 to 4 s each on 16 vCPUs (AMD EPYC).", "HSE06 band edges of a bulk crystal in our DFT code, 2 runs (5 to 6 atoms): 5 s each on 16 vCPUs (AMD EPYC, Intel Xeon).", "r²SCAN+rVV10 relaxation of a slab in our DFT code, 3 runs (96 to 201 atoms): 47 to 302 s each on 16 vCPUs (Intel Xeon).", "r²SCAN+rVV10 single point of a slab in our DFT code, 3 runs (96 to 201 atoms): 91 to 185 s each on 16 vCPUs (AMD EPYC, Intel Xeon)."]}